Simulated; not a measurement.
{"formula": "Ra2InO3Cl", "space_group": "P4/nmm", "property": "Bader charges", "method": {"name": "r²SCAN, with Bader's analysis of the density", "program": "our DFT code", "known_error": "In our tests on over 100 crystals, our DFT code's and VASP's mean charges of an element differed by 0.01 e in the median, and by about 0.3 e at most, in perchlorates, where our DFT code's match a calculation with all the electrons."}, "notes": ["A Bader charge is not an oxidation state: in a salt it's usually smaller, and in an alloy it also counts how the atoms share the space.", "Our own script averages the atoms' charges, and gives any maximum of the density on a bond between two like atoms of a non-metal or metalloid to those atoms.", "The values leave out spin–orbit coupling.", "The remaining notes are on the crystal's structure and ground state.", "Nearly all the compounds of Ra from which the hull is built are copies of like elements' compounds, so a missing competing phase is likelier than usual.", "The gap of an oxide of Zn, Cd, In or tetravalent Sn in r²SCAN is often half the real one."], "values": {"mean_charges_e": {"Ra": 1.59, "In": 1.83, "O": -1.4, "Cl": -0.82}, "mean_basin_volumes_Å3": {"Ra": 27.4, "In": 12.6, "O": 15.3, "Cl": 30.4}}, "structure": {"origin_choice": 2, "cell": {"a": 4.297, "c": 15.564}, "sites": [["Ra", "2c", 0.25, 0.25, 0.0949], ["Ra", "2c", 0.25, 0.25, 0.3513], ["In", "2c", 0.25, 0.25, 0.7878], ["O", "2c", 0.25, 0.25, 0.9221], ["O", "4f", 0.75, 0.25, 0.2351], ["Cl", "2c", 0.25, 0.25, 0.5749]], "relaxed_in": "r²SCAN", "starting_structure": "a guess, made by putting other elements into another crystal's structure, with its cell estimated from like compounds, by learned potentials and a fit to DFT's volumes"}, "ground_state": {"method": "r²SCAN", "program": "our DFT code", "energy_above_hull_meV_per_atom": 0, "magnetic_order": "none"}, "run_times": {"this_property": ["Our DFT code, r²SCAN single point with Bader charges (14 atoms, 144 k-points): 41 s on 4 vCPUs (Intel Xeon)."]}}